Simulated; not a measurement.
{"material": "R-3m Bi(0001) on P6₃/mmc MoS₂(0001)", "family": "metals on semiconductors and insulators", "design": {"substrate": "MoS2", "film": "Bi", "fit": 1}, "method": "One abrupt interface between two stoichiometric slabs in vacuum, at 0 K, with the film strained to the substrate. Indices are on the axes of each space group's standard setting. Each crystal was relaxed beforehand in r²SCAN+rVV10 in VASP. The learned potential PET-MAD ranked its faces and endings, and with D3 chose the arrangement, and but for magnetic metals and some other magnets set the film's thinning and inner displacements and each slab's far face, which DFT holds as they are. r²SCAN+rVV10 in our DFT code (PAW, 480 eV, dipole correction) relaxed up to 6 Å on each side of the interface, and the same atoms of each slab alone, for up to three pairs of endings. The values are those of the pair with the highest work of separation less the cost of its two cuts, which is the potential's less what the bare slabs gain in DFT. Band edges are those of the unstrained bulk crystals in HSE06, plus any spin–orbit shift from r²SCAN in VASP, lined up by the atoms' potentials in each slab's middle, and followed to the interface along any field there.", "check_against_measurements": {"summary": "The barriers were compared with published measurements on 249 pairs, whatever face was measured and with a pair's two barriers related by its measured gap, and were 0.45 eV off for electrons and 0.53 for holes (root mean square), with the largest misses on wide gaps. Their differences between two substrates under one metal beat predicting none, though for electrons only narrowly without the gaps of over 5 eV, but those between two metals on one substrate didn't: they were 0.44 eV off against 0.38, though 70% of those measured at 0.2 eV or more had the right sign. The works were compared with those of 62 pairs, mostly from liquid drops on ceramics or glass and then raised by 28% (the median by which the solid metals' calculated surface energies exceed their liquids' measured surface tensions), and were 0.76 J/m² too high on average, most of all on nitrides, SiC and diamond, and their differences were worse than predicting none (1.04 against 0.54 J/m²). The dipole is unchecked. Where two metals' barriers were calculated to differ by 0.65 eV or more, the measured difference was typically a third of that, so a ranking of metals is the calculation's, and may not hold in real contacts. The 25 electron barriers that were calculated at 0.6 eV or less, with 1.5 eV or more for holes, were 0.5 eV too low on average. About a fifth of the library was added after this comparison: most of its magnets, ordered alloys and semimetals, every crystal of over 24 atoms, and those with Pr, Nd or a noble gas. Eleven electron barriers with those metals, seven of them Cr's, were then 0.77 eV off, or 0.43 without Cr on BN, which was 2.2 eV too low. Three more were stopped unfinished.", "properties": {"electron barrier": {"bar": "missed, with an error in a change of substrate of 0.63 eV, against a bar of 0.40 and 1.31 for predicting no change", "least_change_taken_as_resolved": "0.65 eV"}, "hole barrier": {"bar": "missed, with an error in a change of substrate of 0.80 eV, against a bar of 0.40 and 1.71 for predicting no change", "least_change_taken_as_resolved": "0.8 eV"}}, "failed": {"a barrier's change between two metals on one substrate": "an error of 0.44 eV, against a bar of 0.40 and 0.38 for predicting no change", "work of separation": "an error in a change of 1.04 J/m², against a bar of 0.45 and 0.54 for predicting no change"}}, "known_limit": "Against measurements of liquid metals on crystals with a gap, this method's works of separation did worse than predicting no change. They are those of ideal, clean faces, and can be many times the measured ones, above all on diamond, SiC and nitrides.", "warnings": ["Nothing tests how far the two crystals would react in time, or whether this interface could be grown. Other faces, endings or oxygen contents can give very different values."], "caution": "Some of these results are doubtful; see the notes after them.", "substrate": {"formula": "MoS2", "space_group": "P6_3/mmc", "lattice_lengths_A": [3.175, 3.175, 12.402], "face": "(0001)", "cells_in_the_ending": 1, "outer_planes_before_relaxing": "S, Mo at 1.6 Å", "on_the_relaxed_bare_face": "each element's outermost atom lies at a depth of 0.0 Å for S and 1.6 Å for Mo", "hse06_gap_eV": 1.45, "r2scan_rvv10_gap_without_spin_orbit_coupling_eV": 1.01, "spin_orbit_coupling_included": true, "bare_ionisation_energy_eV": 5.73, "bare_electron_affinity_eV": 4.29}, "film": {"formula": "Bi", "space_group": "R-3m", "lattice_lengths_A": [4.524, 4.524, 12.052], "face": "(0001)", "cells_in_the_ending": 1, "outer_planes_before_relaxing": "Bi, Bi at 1.6 Å", "note": "The lattice lengths are the unstrained crystal's, and the bare levels the strained film's.", "bare_work_function_eV": 3.83}, "fit": "7 cells of Bi(0001) on 13 of MoS₂(0001), with [5-4-10] along [7-5-20], in 113.5 Å² and 198 atoms; the film is strained by −4.4% and −4.4% in the plane and +6.9% along its normal", "values": {"electron_barrier_eV": 0.27, "hole_barrier_eV": 1.18, "work_of_separation_J_per_m2": 0.31, "shortest_distance_across_A": 3.35, "interface_dipole_eV": -0.72}, "standard_errors": {}, "definitions": {"electron_barrier_eV": "The substrate's conduction edge less the Fermi level.", "hole_barrier_eV": "The Fermi level less the substrate's valence edge.", "work_of_separation_J_per_m2": "The energy to part the interface into two relaxed slabs, with the film still strained.", "shortest_distance_across_A": "The shortest distance between an atom of the substrate and one of the film.", "interface_dipole_eV": "How far joining raises the film's levels against the substrate's, from where a common vacuum level puts them."}, "search": ["the learned potential PET-MAD, with D3's dispersion, relaxed 32 placings, and has a work of separation of 0.41 J/m² for this one", "MoS₂ ends, before relaxing and in one cell of its face, in S, Mo at 1.6 Å", "Bi ends, before relaxing and in one cell of its face, in Bi, Bi at 1.6 Å"], "other_endings": [], "bonding": "shortest distance across 3.35 Å (Bi–S, the film's atom first); contacts within 1.17 times their covalent radii and 0.7 Å of both atoms' shortest: none", "structure": {"cell_A": [[-3.175, 10.998, 0.0], [-7.937, -8.248, 0.0], [0.0, 0.0, 50.4]], "symbols": "S Mo S S Mo S S Mo S S Mo S S Mo S S Mo S S Mo S S Mo S S Mo S S Mo S S Mo S S Mo S S Mo S S Mo S S Mo S S Mo S S Mo S S Mo S S Mo S S Mo S S Mo S S Mo S S Mo S S Mo S S Mo S S Mo S S Mo S S Mo S S Mo S S Mo S S Mo S S Mo S S Mo S S Mo S S Mo S S Mo S S Mo S S Mo S S Mo S S Mo S S Mo S S Mo S S Mo S S Mo S S Mo S S Mo S S Mo S S Mo S S Mo S S Mo S S Mo S S Mo S Bi Bi Bi Bi Bi Bi Bi Bi Bi Bi Bi Bi Bi Bi Bi Bi Bi Bi Bi Bi Bi Bi Bi Bi Bi Bi Bi Bi Bi Bi Bi Bi Bi Bi Bi Bi Bi Bi Bi Bi Bi Bi", "substrate_atoms": 156, "positions_from_the_learned_potential_A": [[-4.76, -4.58, 7.55], [-6.35, -3.67, 9.11], [-4.76, -4.58, 10.67], [-6.35, -3.67, 13.72], [-4.76, -4.58, 15.27], [-6.35, -3.67, 16.83], [-4.76, -4.58, 19.92], [-6.35, -3.67, 21.47], [-4.76, -4.58, 23.03], [-6.35, -3.66, 26.06], [-4.76, -4.58, 27.62], [-6.34, -3.67, 29.18], [-6.35, -1.83, 7.55], [-7.94, -0.92, 9.11], [-6.35, -1.83, 10.67], [-7.94, -0.92, 13.72], [-6.35, -1.83, 15.27], [-7.94, -0.92, 16.83], [-6.35, -1.83, 19.92], [-7.94, -0.92, 21.47], [-6.35, -1.83, 23.03], [-7.93, -0.92, 26.06], [-6.35, -1.83, 27.62], [-7.94, -0.91, 29.17], [-7.94, 0.92, 7.55], [-9.53, 1.83, 9.11], [-7.94, 0.92, 10.67], [-9.52, 1.83, 13.72], [-7.94, 0.92, 15.27], [-9.52, 1.83, 16.83], [-7.94, 0.92, 19.92], [-9.52, 1.83, 21.47], [-7.94, 0.92, 23.03], [-9.51, 1.83, 26.04], [-7.93, 0.92, 27.61], [-9.54, 1.83, 29.14], [-3.18, -1.83, 7.55], [-4.76, -0.92, 9.11], [-3.18, -1.83, 10.67], [-4.76, -0.92, 13.72], [-3.17, -1.83, 15.27], [-4.76, -0.92, 16.83], [-3.17, -1.83, 19.92], [-4.76, -0.92, 21.47], [-3.17, -1.83, 23.03], [-4.77, -0.91, 26.05], [-3.17, -1.83, 27.58], [-4.74, -0.91, 29.15], [-4.76, 0.92, 7.55], [-6.35, 1.83, 9.11], [-4.76, 0.92, 10.67], [-6.35, 1.83, 13.72], [-4.76, 0.92, 15.27], [-6.35, 1.83, 16.83], [-4.76, 0.92, 19.92], [-6.35, 1.83, 21.47], [-4.76, 0.92, 23.03], [-6.35, 1.84, 26.06], [-4.76, 0.92, 27.61], [-6.34, 1.83, 29.17], [-6.35, 3.67, 7.55], [-7.94, 4.58, 9.11], [-6.35, 3.67, 10.67], [-7.94, 4.58, 13.72], [-6.35, 3.67, 15.27], [-7.94, 4.58, 16.83], [-6.35, 3.67, 19.92], [-7.94, 4.58, 21.47], [-6.35, 3.67, 23.03], [-7.92, 4.58, 26.05], [-6.35, 3.67, 27.62], [-7.94, 4.58, 29.17], [-1.59, 0.92, 7.55], [-3.18, 1.83, 9.11], [-1.59, 0.92, 10.67], [-3.17, 1.83, 13.72], [-1.59, 0.92, 15.27], [-3.17, 1.83, 16.83], [-1.59, 0.92, 19.92], [-3.17, 1.83, 21.47], [-1.59, 0.92, 23.03], [-3.18, 1.84, 26.04], [-1.58, 0.92, 27.58], [-3.16, 1.82, 29.15], [-3.18, 3.67, 7.55], [-4.76, 4.58, 9.11], [-3.18, 3.67, 10.67], [-4.76, 4.58, 13.72], [-3.17, 3.67, 15.27], [-4.76, 4.58, 16.83], [-3.17, 3.67, 19.92], [-4.76, 4.58, 21.47], [-3.17, 3.67, 23.03], [-4.76, 4.58, 26.06], [-3.17, 3.67, 27.61], [-4.76, 4.59, 29.17], [-4.76, 6.42, 7.55], [-6.35, 7.33, 9.11], [-4.76, 6.42, 10.67], [-6.35, 7.33, 13.72], [-4.76, 6.42, 15.27], [-6.35, 7.33, 16.83], [-4.76, 6.42, 19.92], [-6.35, 7.33, 21.47], [-4.76, 6.42, 23.03], [-6.35, 7.32, 26.04], [-4.76, 6.42, 27.61], [-6.34, 7.35, 29.15], [-9.53, 3.67, 7.55], [-7.94, -6.42, 9.11], [-9.53, 3.67, 10.67], [-7.94, -6.42, 13.72], [-9.52, 3.67, 15.27], [-7.94, -6.42, 16.83], [-9.52, 3.67, 19.92], [-7.94, -6.42, 21.47], [-9.52, 3.67, 23.03], [-7.93, -6.41, 26.04], [-9.52, 3.66, 27.6], [-7.94, -6.43, 29.14], [-7.94, -4.58, 7.55], [-1.59, 4.58, 9.11], [-7.94, -4.58, 10.67], [-1.59, 4.58, 13.72], [-7.94, -4.58, 15.27], [-1.59, 4.58, 16.83], [-7.94, -4.58, 19.92], [-1.59, 4.58, 21.47], [-7.94, -4.58, 23.03], [-1.58, 4.58, 26.06], [-7.93, -4.58, 27.62], [-1.59, 4.58, 29.17], [-9.53, -1.83, 7.55], [-3.18, 7.33, 9.11], [-9.53, -1.83, 10.67], [-3.17, 7.33, 13.72], [-9.52, -1.83, 15.27], [-3.17, 7.33, 16.83], [-9.52, -1.83, 19.92], [-3.17, 7.33, 21.47], [-9.52, -1.83, 23.03], [-3.17, 7.32, 26.04], [-9.52, -1.83, 27.62], [-3.18, 7.35, 29.14], [-3.18, 9.17, 7.55], [-1.59, -0.92, 9.11], [-3.18, 9.17, 10.67], [-1.59, -0.92, 13.72], [-3.17, 9.16, 15.27], [-1.59, -0.92, 16.83], [-3.17, 9.16, 19.92], [-1.59, -0.92, 21.47], [-3.17, 9.16, 23.03], [-1.59, -0.92, 26.02], [-3.17, 9.16, 27.58], [-1.58, -0.91, 29.11], [-2.19, 4.0, 42.85], [-1.97, 1.51, 41.14], [-4.22, 2.56, 38.44], [-2.18, 3.99, 36.74], [-6.25, 1.11, 34.08], [-4.24, 2.58, 32.37], [-4.01, 0.07, 42.85], [-3.78, -2.42, 41.14], [-6.04, -1.37, 38.44], [-4.0, 0.06, 36.75], [-8.08, -2.81, 34.09], [-6.05, -1.37, 32.36], [-7.64, -7.78, 42.85], [-2.65, 8.97, 41.14], [-1.73, -0.98, 38.44], [-7.63, -7.79, 36.74], [-3.79, -2.43, 34.06], [-1.75, -0.98, 32.38], [-5.82, -3.86, 42.85], [-8.77, 4.65, 41.14], [-7.85, -5.3, 38.44], [-5.81, -3.86, 36.74], [-1.96, 1.53, 34.06], [-7.85, -5.28, 32.37], [-4.69, 7.54, 42.85], [-4.46, 5.05, 41.14], [-6.72, 6.09, 38.44], [-4.68, 7.53, 36.74], [-8.76, 4.65, 34.07], [-6.73, 6.08, 32.36], [-8.32, -0.32, 42.85], [-8.09, -2.81, 41.14], [-2.41, 6.48, 38.44], [-8.31, -0.33, 36.74], [-4.46, 5.06, 34.08], [-2.4, 6.46, 32.36], [-6.5, 3.61, 42.85], [-6.28, 1.12, 41.14], [-8.53, 2.16, 38.44], [-6.49, 3.6, 36.74], [-2.63, 8.97, 34.05], [-8.51, 2.17, 32.37]], "relaxed_positions_A": [[-4.76, -4.58, 7.55], [-6.35, -3.67, 9.11], [-4.76, -4.58, 10.67], [-6.35, -3.67, 13.72], [-4.76, -4.58, 15.27], [-6.35, -3.67, 16.83], [-4.76, -4.58, 19.92], [-6.35, -3.67, 21.47], [-4.76, -4.58, 23.03], [-6.35, -3.66, 26.09], [-4.76, -4.58, 27.64], [-6.35, -3.67, 29.2], [-6.35, -1.83, 7.55], [-7.94, -0.92, 9.11], [-6.35, -1.83, 10.67], [-7.94, -0.92, 13.72], [-6.35, -1.83, 15.27], [-7.94, -0.92, 16.83], [-6.35, -1.83, 19.92], [-7.94, -0.92, 21.47], [-6.35, -1.83, 23.03], [-7.93, -0.92, 26.08], [-6.35, -1.83, 27.64], [-7.94, -0.91, 29.2], [-7.94, 0.92, 7.55], [-9.53, 1.83, 9.11], [-7.94, 0.92, 10.67], [-9.52, 1.83, 13.72], [-7.94, 0.92, 15.27], [-9.52, 1.83, 16.83], [-7.94, 0.92, 19.92], [-9.52, 1.83, 21.47], [-7.94, 0.92, 23.03], [-9.5, 1.83, 26.05], [-7.94, 0.92, 27.63], [-9.55, 1.83, 29.15], [-3.18, -1.83, 7.55], [-4.76, -0.92, 9.11], [-3.18, -1.83, 10.67], [-4.76, -0.92, 13.72], [-3.17, -1.83, 15.27], [-4.76, -0.92, 16.83], [-3.17, -1.83, 19.92], [-4.76, -0.92, 21.47], [-3.17, -1.83, 23.03], [-4.78, -0.91, 26.06], [-3.17, -1.83, 27.59], [-4.74, -0.91, 29.17], [-4.76, 0.92, 7.55], [-6.35, 1.83, 9.11], [-4.76, 0.92, 10.67], [-6.35, 1.83, 13.72], [-4.76, 0.92, 15.27], [-6.35, 1.83, 16.83], [-4.76, 0.92, 19.92], [-6.35, 1.83, 21.47], [-4.76, 0.92, 23.03], [-6.35, 1.84, 26.08], [-4.76, 0.92, 27.62], [-6.35, 1.83, 29.2], [-6.35, 3.67, 7.55], [-7.94, 4.58, 9.11], [-6.35, 3.67, 10.67], [-7.94, 4.58, 13.72], [-6.35, 3.67, 15.27], [-7.94, 4.58, 16.83], [-6.35, 3.67, 19.92], [-7.94, 4.58, 21.47], [-6.35, 3.67, 23.03], [-7.92, 4.59, 26.08], [-6.35, 3.67, 27.65], [-7.95, 4.58, 29.19], [-1.59, 0.92, 7.55], [-3.18, 1.83, 9.11], [-1.59, 0.92, 10.67], [-3.17, 1.83, 13.72], [-1.59, 0.92, 15.27], [-3.17, 1.83, 16.83], [-1.59, 0.92, 19.92], [-3.17, 1.83, 21.47], [-1.59, 0.92, 23.03], [-3.19, 1.85, 26.06], [-1.58, 0.92, 27.58], [-3.15, 1.82, 29.16], [-3.18, 3.67, 7.55], [-4.76, 4.58, 9.11], [-3.18, 3.67, 10.67], [-4.76, 4.58, 13.72], [-3.17, 3.67, 15.27], [-4.76, 4.58, 16.83], [-3.17, 3.67, 19.92], [-4.76, 4.58, 21.47], [-3.17, 3.67, 23.03], [-4.76, 4.57, 26.08], [-3.17, 3.67, 27.63], [-4.76, 4.59, 29.2], [-4.76, 6.42, 7.55], [-6.35, 7.33, 9.11], [-4.76, 6.42, 10.67], [-6.35, 7.33, 13.72], [-4.76, 6.42, 15.27], [-6.35, 7.33, 16.83], [-4.76, 6.42, 19.92], [-6.35, 7.33, 21.47], [-4.76, 6.42, 23.03], [-6.36, 7.32, 26.06], [-4.76, 6.41, 27.62], [-6.34, 7.36, 29.17], [-9.53, 3.67, 7.55], [-7.94, -6.42, 9.11], [-9.53, 3.67, 10.67], [-7.94, -6.42, 13.72], [-9.52, 3.67, 15.27], [-7.94, -6.42, 16.83], [-9.52, 3.67, 19.92], [-7.94, -6.42, 21.47], [-9.52, 3.67, 23.03], [-7.92, -6.4, 26.05], [-9.52, 3.66, 27.61], [-7.94, -6.44, 29.15], [-7.94, -4.58, 7.55], [-1.59, 4.58, 9.11], [-7.94, -4.58, 10.67], [-1.59, 4.58, 13.72], [-7.94, -4.58, 15.27], [-1.59, 4.58, 16.83], [-7.94, -4.58, 19.92], [-1.59, 4.58, 21.47], [-7.94, -4.58, 23.03], [-1.58, 4.58, 26.08], [-7.93, -4.58, 27.63], [-1.59, 4.58, 29.19], [-9.53, -1.83, 7.55], [-3.18, 7.33, 9.11], [-9.53, -1.83, 10.67], [-3.17, 7.33, 13.72], [-9.52, -1.83, 15.27], [-3.17, 7.33, 16.83], [-9.52, -1.83, 19.92], [-3.17, 7.33, 21.47], [-9.52, -1.83, 23.03], [-3.17, 7.31, 26.05], [-9.52, -1.83, 27.63], [-3.19, 7.36, 29.16], [-3.18, 9.17, 7.55], [-1.59, -0.92, 9.11], [-3.18, 9.17, 10.67], [-1.59, -0.92, 13.72], [-3.17, 9.16, 15.27], [-1.59, -0.92, 16.83], [-3.17, 9.16, 19.92], [-1.59, -0.92, 21.47], [-3.17, 9.16, 23.03], [-1.59, -0.92, 26.02], [-3.18, 9.16, 27.57], [-1.58, -0.91, 29.11], [-2.21, 4.0, 42.86], [-1.98, 1.52, 41.15], [-4.24, 2.56, 38.45], [-2.2, 4.0, 36.77], [-6.24, 1.1, 34.13], [-4.24, 2.57, 32.41], [-4.02, 0.08, 42.86], [-3.79, -2.41, 41.15], [-6.05, -1.37, 38.45], [-4.01, 0.07, 36.77], [-8.07, -2.81, 34.17], [-6.06, -1.38, 32.42], [-7.65, -7.78, 42.86], [-2.66, 8.98, 41.15], [-1.74, -0.98, 38.45], [-7.64, -7.78, 36.76], [-3.79, -2.44, 34.11], [-1.74, -0.98, 32.45], [-5.83, -3.85, 42.86], [-8.78, 4.66, 41.15], [-7.87, -5.3, 38.45], [-5.83, -3.85, 36.77], [-1.95, 1.54, 34.1], [-7.84, -5.26, 32.42], [-4.7, 7.54, 42.86], [-4.48, 5.05, 41.15], [-6.73, 6.09, 38.45], [-4.69, 7.54, 36.76], [-8.76, 4.65, 34.11], [-6.72, 6.07, 32.41], [-8.33, -0.32, 42.86], [-8.1, -2.81, 41.15], [-2.42, 6.49, 38.45], [-8.33, -0.32, 36.77], [-4.45, 5.05, 34.12], [-2.38, 6.44, 32.42], [-6.51, 3.61, 42.86], [-6.29, 1.12, 41.15], [-8.55, 2.17, 38.45], [-6.51, 3.61, 36.76], [-2.6, 8.96, 34.08], [-8.49, 2.17, 32.41]], "largest_force_eV_per_A": 0.048}, "notes_on_the_results": {"warnings": ["Bi has few states at its Fermi level, which its faces, strain or doping can therefore move, and it's calculated without spin–orbit coupling."]}, "run_times": ["structure search with the learned potential PET-MAD and D3 (198 atoms): 149 s on 16 vCPUs (Intel Xeon).", "r²SCAN+rVV10 potentials and edges of a bulk crystal in our DFT code (6 atoms): 5 s on 16 vCPUs (Intel Xeon).", "HSE06 band edges of a bulk crystal in our DFT code (6 atoms): 6 s on 16 vCPUs (AMD EPYC).", "r²SCAN+rVV10 relaxation of a slab in our DFT code, 3 runs (42 to 198 atoms): 19 to 300 s each on 16 vCPUs (AMD EPYC, Intel Xeon).", "r²SCAN+rVV10 single point of a slab in our DFT code, 2 runs (156 to 198 atoms): 200 to 214 s each on 60 vCPUs (AMD EPYC, Intel Xeon).", "r²SCAN+rVV10 single point of a slab in our DFT code (42 atoms): 31 s on 16 vCPUs (AMD EPYC)."]}